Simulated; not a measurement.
{"formula": "SrRh2InGe", "space_group": "P4/nmm", "property": "plasma frequency and Fermi velocity", "method": {"name": "r²SCAN", "program": "The DFT code and BoltzTraP2 26.3.1", "known_error": "In our tests on 28 metals, its plasma frequencies missed the measured ones by 13% in the median and were mostly too high, most of all in the magnets Fe and FeSn, at 1.7 and 2.6 times the measured."}, "notes": ["BoltzTraP2 interpolated the bands from 105 irreducible k-points. The sums over the Fermi surface are at 300 K, without spin–orbit coupling. The plasma frequency is Drude's, unscreened. All electrons are taken to have one mean free path λ, which isn't calculated. Correlations that make electrons heavier are left out."], "values": {"plasma_frequency_eV": 4.08, "rms_fermi_velocity_1e5_m_per_s": 5.82, "resistivity_times_mean_free_path_1e-16_ohm_m2": 18.3, "lowest_plasma_frequency_eV": 4.05, "highest_plasma_frequency_eV": 4.14, "resistivity_times_mean_free_path_along_best_axis_1e-16_ohm_m2": 17.3, "resistivity_times_mean_free_path_along_worst_axis_1e-16_ohm_m2": 20.7}, "structure": {"origin_choice": 2, "cell": {"a": 4.319, "c": 10.779}, "sites": [["Sr", "2c", 0.25, 0.25, 0.2376], ["Rh", "2a", 0.75, 0.25, 0], ["Rh", "2c", 0.25, 0.25, 0.656], ["In", "2b", 0.75, 0.25, 0.5], ["Ge", "2c", 0.25, 0.25, 0.885]], "relaxed_in": "r²SCAN", "starting_structure": "a guess, made by putting other elements into another crystal's structure, and relaxing or resizing it with learned potentials"}, "ground_state": {"method": "r²SCAN", "program": "dft", "energy_above_hull_meV_per_atom": 0, "magnetic_order": "none"}, "notes_on_the_results": {"notes": ["The plasma frequency is 4.05 eV in the ab plane and 4.14 along c, with a root mean square of 4.08. On their own k-mesh, these sums have 0.38 states per eV and atom at the Fermi level.", "The resistivity times λ is 17.3 × 10⁻¹⁶ Ω m² in the ab plane and 20.7 along c, with a harmonic mean of 18.3."]}, "run_times": {"this_property": ["r²SCAN single point with band energies (10 atoms, 256 k-points, bands at 50 k-points): 19 s on 4 vCPUs (AMD EPYC).", "r²SCAN single point with band energies, 2 runs (10 atoms, 256 k-points): 11 s (bands at 105 k-points) and 18 s (bands at 320 k-points) on 16 vCPUs (AMD EPYC).", "BoltzTraP2, band interpolation and Boltzmann transport, 2 runs (10 atoms, 11 bands): 6 s (50 irreducible k-points) and 6 s (105 irreducible k-points) on 4 vCPUs (AMD EPYC).", "Together these used 9.8 vCPU-minutes."]}}